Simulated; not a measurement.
{"formula": "PdTiSe2", "space_group": "P2_1/c", "property": "plasma frequency and Fermi velocity", "method": {"name": "r²SCAN+rVV10", "program": "The DFT code and BoltzTraP2 26.3.1", "known_error": "In our tests on 28 metals, its plasma frequencies missed the measured ones by 13% in the median and were mostly too high, most of all in the magnets Fe and FeSn, at 1.7 and 2.6 times the measured."}, "notes": ["BoltzTraP2 interpolated the bands from 1278 irreducible k-points. The sums over the Fermi surface are at 300 K, without spin–orbit coupling. The plasma frequency is Drude's, unscreened. All electrons are taken to have one mean free path λ, which isn't calculated. Correlations that make electrons heavier are left out."], "caution": "Some of these results are doubtful; see the notes after them.", "values": {"plasma_frequency_eV": 0.31, "rms_fermi_velocity_1e5_m_per_s": 1.64, "resistivity_times_mean_free_path_1e-16_ohm_m2": 941, "lowest_plasma_frequency_eV": 0.17, "highest_plasma_frequency_eV": 0.47, "resistivity_times_mean_free_path_along_best_axis_1e-16_ohm_m2": 429, "resistivity_times_mean_free_path_along_worst_axis_1e-16_ohm_m2": null}, "structure": {"cell": {"a": 7.533, "b": 6.397, "c": 7.935, "beta": 115.39}, "sites": [["Pd", "4e", 0.1183, 0.1622, 0.057], ["Ti", "4e", 0.0538, 0.5447, 0.822], ["Se", "4e", 0.21, 0.7009, 0.1665], ["Se", "4e", 0.3225, 0.2078, 0.3955]], "relaxed_in": "r²SCAN+rVV10", "starting_structure": "a guess, made by putting other elements into a known structure and scaling its cell"}, "ground_state": {"method": "r²SCAN+rVV10", "program": "dft", "energy_above_hull_meV_per_atom": 128, "magnetic_order": "none"}, "notes_on_the_results": {"notes": ["The plasma frequency is 0.47 eV at 11° from c and 0.17 across that direction, with a root mean square of 0.31. On their own k-mesh, these sums have 0.029 states per eV and atom at the Fermi level.", "The resistivity times λ is 429 × 10⁻¹⁶ Ω m² at 9° from c, 2200 along b and 2500 at 9° from the normal to the bc plane, with a harmonic mean of 941. A product of over 999 isn't given as a value, since it is only rough, and the k-mesh's noise can make it far too low.", "A plasma frequency under 0.2 eV may be mostly the k-mesh's noise.", "In this method it has few carriers, whose number rests on a slight overlap of the bands, so these figures are only rough.", "The remaining notes are on the crystal's structure and ground state.", "The ground state's bands, in r²SCAN+rVV10, touch or overlap only slightly, and that functional can close a real gap."]}, "run_times": {"this_property": ["r²SCAN+rVV10 single point with band energies, 8 runs (16 atoms, 120 k-points): from 27 s (bands at 70 k-points) to 2.2 min (bands at 639 k-points) on 16 vCPUs (Intel Xeon), summing to 8.2 min.", "BoltzTraP2, band interpolation and Boltzmann transport, 4 runs (16 atoms, 4 bands): from 2 s (70 irreducible k-points) to 6 s (1,278 irreducible k-points) on 4 vCPUs (AMD EPYC), summing to 13 s.", "Together these used 2.2 vCPU-hours."]}}